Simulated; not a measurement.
{"formula": "Y2(SeO4)3", "space_group": "R-3c", "property": "lattice thermal conductivity", "of": {"temperature_K": 300}, "method": {"name": "harmonic phonons by finite displacements in r²SCAN", "program": "Our DFT code for the forces and phonopy 4.13 for the interpolation, with our own scripts for the force constants and sums", "known_error": "In our tests of r²SCAN, 11 of 136 crystals with a measured structure had an imaginary mode, and in 7 crystals whose lowest mode was at 20i to 73i cm⁻¹, VASP's lay within 9 cm⁻¹ of it."}, "notes": ["The remaining notes are on the crystal's structure and ground state.", "The gap in r²SCAN is typically 20 to 30% too narrow, by our tests."], "caution": "Some of these results are doubtful; see the notes after them.", "structure": {"cell": {"a": 9.534, "c": 25.081}, "sites": [["Y", "12c", 0, 0, 0.1453], ["Se", "18e", 0.2834, 0, 0.25], ["O", "36f", 0.0415, 0.2068, 0.1981], ["O", "36f", 0.0302, 0.2062, 0.9046]], "relaxed_in": "r²SCAN", "starting_structure": "a guess, made by putting other elements into another crystal's structure, and relaxing or resizing it with learned potentials"}, "values": {"conductivity_W_per_m_K": null}, "ground_state": {"method": "r²SCAN", "program": "our DFT code", "energy_above_hull_meV_per_atom": 0, "magnetic_order": "none"}, "notes_on_the_results": {"notes": ["No conductivity was calculated, since the Boltzmann equation needs every phonon to be real.", "There are imaginary modes at 4 of the 4 wavevectors that were calculated. The lowest calculated mode is 41i cm⁻¹ at Γ. It has 97% of its kinetic energy on O, and moves the atoms mostly perpendicular to c. O moves furthest. So the crystal would distort at 0 K, unless zero-point motion prevents it. Heat can make such a structure stable, which harmonic phonons can't show."]}, "run_times": {"this_property": ["Our DFT code, r²SCAN single point (34 atoms, 32 k-points): 29 s on 4 vCPUs (AMD EPYC).", "Our DFT code, r²SCAN single point, 79 runs: from 17 s (34 atoms, 32 k-points) to 50 s (68 atoms, 16 k-points) on 16 vCPUs (AMD EPYC), summing to 42 min.", "Our DFT code, r²SCAN DFPT permittivity and Born charges with their ground state (34 atoms, 16 k-points, further k-points of its own for the field's response): 35 s on 16 vCPUs (AMD EPYC).", "phonopy, phonon spectrum and thermal properties from given force constants (34 atoms): 9 s on 4 vCPUs (AMD EPYC).", "phonopy, phonon density of states from given force constants (34 atoms): 5 s on 4 vCPUs (AMD EPYC).", "Together these used 11 vCPU-hours."]}}